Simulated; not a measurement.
{"formula": "Ra3Si6O12N2", "space_group": "P-3", "property": "orbital make-up of the electronic states", "method": {"name": "r²SCAN, with Löwdin's projections of the states", "program": "our DFT code", "known_error": "In our tests on 61 crystals, our DFT code and VASP agreed within 0.05 eV on a centre and 1 point on a share nine times in ten, but another choice of orbitals often changes a share by 10 to 60% of itself, and typically moves a centre by 0.1 eV, or by 0.3 for an early metal's d and 0.7 for a metal's p."}, "notes": ["Our DFT code projects the states on free atoms' orbitals, made orthogonal by Löwdin's method, and our own script averages over energy, so counts and shares are approximate.", "A shell's centre is the mean energy of the middle 80% of its filled states, over all its element's atoms, and its marks are the means around their 10% and 90% points. Its count includes its share of the bonds, so a formally empty shell has one too.", "What a shell has below the lowest energy that is counted, as in the 2s bands of N, O and F, is left out, so its count can be short.", "Energies are from the valence-band top, and states are counted down to −12 eV. A shell may have gaps between its marks, so its centre is a mean and needn't be a level. Weight in a distant band can pull a mark far out, and the centre too.", "The shares of the highest filled and the lowest empty state are means over any states that are degenerate with them. Those within 0.3 eV can differ, since a flatter band nearby can outweigh that state.", "The empty d shell of Ra is projected on for the shares, and not for the counts.", "The d shell of Ra is wide enough to take in part of the neighbours' states, so its weight in the filled states can be too high.", "The values leave out spin–orbit coupling.", "The remaining notes are on the crystal's structure and ground state.", "Nearly all the compounds of Ra from which the hull is built are copies of like elements' compounds, so a missing competing phase is likelier than usual.", "The gap in r²SCAN is typically 20 to 30% too narrow, by our tests."], "caution": "Some of these results are doubtful; see the notes after them.", "values": {"filled_shells": {"Si 3p": {"electrons_per_atom": 1.0, "centre_eV": -4.72, "lower_mark_eV": -7.7, "upper_mark_eV": -1.7}, "O 2p": {"electrons_per_atom": 5.2, "centre_eV": -2.69, "lower_mark_eV": -6.7, "upper_mark_eV": -0.8}, "N 2p": {"electrons_per_atom": 4.7, "centre_eV": -3.24, "lower_mark_eV": -6.9, "upper_mark_eV": -0.3}}, "shares_within_0.3_eV_of_the_valence_band_top_percent": {"O 2p": 57, "N 2p": 36, "Ra 6d": 2, "Si 3p": 1, "the rest": 5}, "shares_within_0.3_eV_of_the_conduction_band_bottom_percent": {"Ra 6d": 11, "O 2p": 4, "Si 3p": 2, "the rest": 83}, "shares_of_the_highest_filled_state_percent": {"O 2p": 64, "N 2p": 31, "Si 3p": 1, "Ra 6d": 1, "the rest": 4}, "shares_of_the_lowest_empty_state_percent": {"Ra 6d": 9, "O 2p": 2, "Si 3p": 1, "the rest": 88}}, "structure": {"cell": {"a": 7.58, "c": 6.658}, "sites": [["Ra", "1a", 0, 0, 0], ["Ra", "2d", "1/3", "2/3", 0.1028], ["Si", "6g", 0.1728, 0.4081, 0.6068], ["O", "6g", 0.0139, 0.3181, 0.4147], ["O", "6g", 0.0657, 0.3628, 0.8204], ["N", "2d", "1/3", "2/3", 0.5622]], "relaxed_in": "r²SCAN", "starting_structure": "a guess, made by putting other elements into another crystal's structure, with its cell estimated from like compounds, by learned potentials and a fit to DFT's volumes"}, "ground_state": {"method": "r²SCAN", "program": "our DFT code", "energy_above_hull_meV_per_atom": 0, "magnetic_order": "none"}, "notes_on_the_results": {"notes": ["The rest of the states lies in shells that aren't named, such as most elements' outer s, or in no orbital, as between the atoms. At the conduction-band bottom it is so large that the named shells are a poor description. Most metals' empty p shells aren't projected on, so their neighbours' counts and shares take in part of that weight."]}, "run_times": {"this_property": ["Our DFT code, r²SCAN single point with density of states, 2 runs (23 atoms, 4×4×4 k-mesh, 9×9×9 k-mesh for the density of states): 55 to 59 s each on 16 vCPUs (Intel Xeon).", "Of these, the runs added for the analysis of the shells (methods run: r²SCAN) used 16 vCPU-minutes.", "Of these, the runs added for the analysis of the band edges (methods run: r²SCAN) used 15 vCPU-minutes.", "A calculation may also rest on runs that weren't added for it."]}}